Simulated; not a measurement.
{"material": "Cmc2₁ Ge₂ON₂(010) on Fm-3m PbSe(100)", "family": "junctions of semiconductors and insulators", "design": {"substrate": "PbSe", "film": "Ge2ON2", "fit": 1}, "method": "One abrupt interface between two stoichiometric slabs in vacuum, at 0 K, with the film strained to the substrate. Indices are on the axes of each space group's standard setting. Each crystal was relaxed beforehand in r²SCAN+rVV10 in VASP. The learned potential PET-MAD ranked its faces and endings, and with D3 chose the arrangement, and but for magnetic metals and some other magnets set the film's thinning and inner displacements and each slab's far face, which DFT holds as they are. r²SCAN+rVV10 in our DFT code (PAW, 480 eV, dipole correction) relaxed up to 6 Å on each side of the interface, and the same atoms of each slab alone, for up to three pairs of endings. The values are those of the pair with the highest work of separation less the cost of its two cuts, which is the potential's less what the bare slabs gain in DFT. Band edges are those of the unstrained bulk crystals in HSE06, plus any spin–orbit shift, lined up by the atoms' potentials in each slab's middle, and followed to the interface along any field there. The spin–orbit shifts of PbSe are HSE06's own, on that build. They're how far the whole zone's edges move, against the mean potential, when the coupling is turned on. The spin–orbit shifts of Ge₂ON₂ are from r²SCAN in VASP.", "check_against_measurements": {"summary": "The valence offsets were compared with published measurements on 103 pairs, whatever face was measured, and the conduction offsets on 40, many of them derived from measured gaps. They were 0.91 and 0.93 eV off (root mean square). Half of the valence offsets were within 0.38 eV, but 19 missed by over 1 eV, and the worst by 3.9 eV. Sorted afterwards, those with a face that is said to be made neutral by a partly filled plane, or with a warning of a field, did no better than predicting no change, and those with a gap of over 6 eV were about 1.2 eV off. The work and the dipole are unchecked. About a fifth of the library was added after this comparison: most of its magnets, ordered alloys and semimetals, every crystal of over 24 atoms, and those with Pr, Nd or a noble gas.", "properties": {"valence offset": {"bar": "missed, with a mean error in a change of 0.92 eV, against a bar of 0.35 and 1.76 for predicting no change", "least_change_taken_as_resolved": "0.95 eV"}, "conduction offset": {"bar": "missed, with a mean error in a change of 0.70 eV, against a bar of 0.35 and 1.42 for predicting no change", "least_change_taken_as_resolved": "0.95 eV"}}}, "known_limit": "Our DFT code often warns that a k-mesh, which is shifted off Γ, lacks the crystal's symmetry. For 107 bulk crystals with that warning, the HSE06 gaps were within 0.1 eV of VASP's. Its effect on the slabs is untested.", "warnings": ["Nothing tests how far the two crystals would react in time, or whether this interface could be grown. Other faces, endings or oxygen contents can give very different values."], "caution": "Some of these results are doubtful; see the notes after them.", "substrate": {"formula": "PbSe", "space_group": "Fm-3m", "lattice_lengths_A": [6.145, 6.145, 6.145], "face": "(100)", "cells_in_the_ending": 1, "outer_planes_before_relaxing": "PbSe, PbSe at 3.1 Å", "on_the_relaxed_bare_face": "each element's outermost atom lies at a depth of 0.0 Å for Se and 0.1 Å for Pb", "hse06_gap_eV": 0.15, "r2scan_rvv10_gap_without_spin_orbit_coupling_eV": 0.57, "spin_orbit_coupling_included": true, "bare_ionisation_energy_eV": 4.53, "bare_electron_affinity_eV": 4.37}, "film": {"formula": "Ge2ON2", "space_group": "Cmc2_1", "lattice_lengths_A": [9.301, 5.747, 5.109], "face": "(010)", "cells_in_the_ending": 1, "outer_planes_before_relaxing": "Ge₂N₂, O₂ at 0.7 Å, Ge₂N₂ at 1.3 Å, Ge₂N₂ at 2.9 Å", "on_the_relaxed_bare_face": "each element's outermost atom lies at a depth of 0.0 Å for N, 0.3 Å for O and 0.5 Å for Ge", "note": "The lattice lengths are the unstrained crystal's, and the bare levels the strained film's.", "hse06_gap_eV": 4.45, "r2scan_rvv10_gap_without_spin_orbit_coupling_eV": 3.38, "spin_orbit_coupling_included": true, "bare_ionisation_energy_eV": 7.98, "bare_electron_affinity_eV": 3.53}, "fit": "2 cells of Ge₂ON₂(010) on 5 of PbSe(100), with [001] along [01-3], in 94.4 Å² and 220 atoms; the film is strained by +4.5% and −4.9% in the plane and −0.6% along its normal", "values": {"valence_offset_eV": -2.06, "conduction_offset_eV": 2.23, "work_of_separation_J_per_m2": 0.89, "shortest_distance_across_A": 2.28, "interface_dipole_eV": 1.39, "alignment": "straddling (type I), with the lower conduction edge in PbSe and the higher valence edge in PbSe"}, "standard_errors": {}, "definitions": {"valence_offset_eV": "The film's valence edge less the substrate's.", "conduction_offset_eV": "The film's conduction edge less the substrate's.", "work_of_separation_J_per_m2": "The energy to part the interface into two relaxed slabs, with the film still strained.", "shortest_distance_across_A": "The shortest distance between an atom of the substrate and one of the film.", "interface_dipole_eV": "How far joining raises the film's levels against the substrate's, from where a common vacuum level puts them."}, "search": ["the learned potential PET-MAD, with D3's dispersion, relaxed 32 placings of 2 pairs of endings, and has a work of separation of 0.86 J/m² for this one", "PbSe ends, before relaxing and in one cell of its face, in PbSe, PbSe at 3.1 Å", "Ge₂ON₂ ends, before relaxing and in one cell of its face, in Ge₂N₂, O₂ at 0.7 Å, Ge₂N₂ at 1.3 Å, Ge₂N₂ at 2.9 Å"], "other_endings": ["in the same DFT with Ge₂ON₂ ending in O, Ge₂N₂ at 0.6 Å, Ge₂N₂ at 2.2 Å, O₂ at 2.9 Å (the cut goes through a plane of O₂, and leaves it partly filled, with O), which ranks 0.17 J/m² behind: valence offset −1.63 eV, conduction offset +2.67 eV, dipole +1.42 eV and work of separation 0.90 J/m², with a bare ionisation energy of 7.58 eV for Ge₂ON₂ and N–Pb nearest across (its joined cell's furthest atom, of Pb, moved 1.48 Å; less sure, for next to no gap in the joined cell and a rearranged joined cell)"], "bonding": "shortest distance across 2.28 Å (N–Pb, the film's atom first); contacts within 1.17 times their covalent radii and 0.7 Å of both atoms' shortest: N–Pb 4.2 per nm² at 2.28–2.36 Å, Ge–Se 4.2 per nm² at 2.45–2.51 Å", "structure": {"cell_A": [[4.345, 8.69, 0.0], [-8.69, 4.345, 0.0], [0.0, 0.0, 56.0]], "symbols": "Pb Se Pb Se Pb Se Pb Se Pb Se Pb Se Pb Se Pb Se Pb Se Pb Se Pb Se Pb Se Pb Se Pb Se Pb Se Pb Se Pb Se Pb Se Pb Se Pb Se Pb Se Pb Se Pb Se Pb Se Pb Se Pb Se Pb Se Pb Se Pb Se Pb Se Pb Se Pb Se Pb Se Pb Se Pb Se Pb Se Pb Se Pb Se Pb Se Pb Se N N Ge Ge O O Ge Ge N N N N Ge Ge O O Ge Ge N N N N Ge Ge O O Ge Ge N N N N Ge Ge O O Ge Ge N N N N Ge Ge O O Ge Ge N N N N Ge Ge O O Ge Ge N N N N Ge Ge O O Ge Ge N N N N Ge Ge O O Ge Ge N N N N Ge Ge O O Ge Ge N N N N Ge Ge O O Ge Ge N N N N Ge Ge O O Ge Ge N N N N Ge Ge O O Ge Ge N N N N Ge Ge O O Ge Ge N N N N Ge Ge O O Ge Ge N N", "substrate_atoms": 80, "positions_from_the_learned_potential_A": [[-2.18, 6.52, 6.77], [-4.35, 4.34, 6.75], [-4.35, 4.34, 9.65], [-2.18, 6.51, 9.65], [-2.17, 6.52, 12.86], [-4.35, 4.35, 12.86], [-4.35, 4.35, 15.93], [-2.17, 6.52, 15.93], [-2.17, 6.52, 19.0], [-4.35, 4.35, 19.0], [-4.35, 4.35, 22.07], [-2.17, 6.52, 22.07], [-2.09, 6.51, 25.08], [-4.28, 4.36, 25.03], [-4.07, 4.54, 28.45], [-1.96, 6.7, 28.53], [-2.18, 10.86, 6.77], [-4.35, 8.68, 6.75], [-4.35, 8.69, 9.65], [-2.18, 10.86, 9.65], [-2.17, 10.86, 12.86], [-4.35, 8.69, 12.86], [-4.35, 8.69, 15.93], [-2.17, 10.86, 15.93], [-2.17, 10.86, 19.0], [-4.35, 8.69, 19.0], [-4.35, 8.69, 22.07], [-2.17, 10.86, 22.07], [-2.23, 11.01, 25.25], [-4.3, 8.7, 25.34], [-4.38, 8.57, 28.25], [-2.35, 11.24, 28.15], [-6.52, 6.52, 6.77], [-4.35, 13.03, 6.75], [4.34, 8.69, 9.65], [-6.52, 6.51, 9.65], [-6.52, 6.52, 12.86], [0.0, 0.0, 12.86], [0.0, 0.0, 15.93], [-6.52, 6.52, 15.93], [-6.52, 6.52, 19.0], [0.0, 0.0, 19.0], [0.0, 0.0, 22.07], [-6.52, 6.52, 22.07], [-6.47, 6.46, 25.18], [4.3, 8.71, 25.08], [3.66, 7.99, 28.6], [-6.22, 6.35, 28.06], [2.17, 6.52, 6.77], [-0.0, 4.34, 6.75], [-0.0, 4.34, 9.65], [2.17, 6.51, 9.65], [2.17, 6.52, 12.86], [0.0, 4.35, 12.86], [0.0, 4.35, 15.93], [2.17, 6.52, 15.93], [2.17, 6.52, 19.0], [0.0, 4.35, 19.0], [0.0, 4.35, 22.07], [2.17, 6.52, 22.07], [2.09, 6.52, 25.04], [-0.0, 4.34, 25.05], [0.09, 3.53, 28.51], [1.68, 5.9, 28.37], [-2.18, 2.17, 6.77], [-0.0, 8.68, 6.75], [-0.0, 8.69, 9.65], [-2.18, 2.17, 9.65], [-2.17, 2.17, 12.86], [0.0, 8.69, 12.86], [0.0, 8.69, 15.93], [-2.17, 2.17, 15.93], [-2.17, 2.17, 19.0], [0.0, 8.69, 19.0], [0.0, 8.69, 22.07], [-2.17, 2.17, 22.07], [-2.17, 2.17, 24.99], [0.04, 8.69, 25.03], [-0.46, 9.2, 28.36], [-2.31, 1.8, 29.43], [-4.93, 3.1, 49.25], [-8.37, 4.82, 49.25], [-3.79, 6.16, 48.78], [-6.61, 7.57, 48.79], [-5.54, 6.18, 48.96], [-2.18, 2.04, 48.48], [-3.56, 3.06, 48.07], [-0.54, 1.54, 48.07], [-3.1, 4.8, 47.82], [0.59, 2.96, 47.82], [-0.59, 0.86, 46.33], [-4.07, 2.6, 46.33], [0.51, 3.76, 46.15], [-2.41, 5.23, 46.16], [-1.16, 4.08, 45.7], [-6.58, 4.11, 45.66], [-7.87, 5.22, 45.17], [-4.9, 3.75, 45.17], [-7.36, 6.95, 44.99], [-3.83, 5.19, 44.99], [-4.91, 3.01, 43.5], [-8.46, 4.78, 43.5], [-3.82, 5.93, 43.32], [-6.77, 7.39, 43.32], [-5.48, 6.3, 42.83], [-2.22, 1.95, 42.8], [-3.52, 3.05, 42.31], [-0.56, 1.58, 42.31], [-3.03, 4.78, 42.14], [0.52, 3.01, 42.14], [-0.56, 0.84, 40.64], [-4.11, 2.6, 40.64], [0.52, 3.75, 40.46], [-2.43, 5.22, 40.46], [-1.13, 4.13, 39.98], [-6.56, 4.13, 39.94], [-7.86, 5.22, 39.45], [-4.91, 3.75, 39.46], [-7.38, 6.95, 39.28], [-3.82, 5.18, 39.28], [-4.91, 3.01, 37.78], [-8.46, 4.78, 37.78], [-3.82, 5.93, 37.61], [-6.77, 7.39, 37.61], [-5.48, 6.3, 37.12], [-2.22, 1.95, 37.09], [-3.52, 3.05, 36.6], [-0.56, 1.58, 36.6], [-3.03, 4.78, 36.42], [0.52, 3.01, 36.42], [-0.56, 0.85, 34.93], [-4.12, 2.58, 34.94], [0.52, 3.78, 34.77], [-2.45, 5.22, 34.76], [-1.13, 4.16, 34.31], [-6.59, 4.11, 34.27], [-7.81, 5.28, 33.8], [-4.94, 3.71, 33.78], [1.33, 2.67, 33.57], [-3.85, 5.13, 33.57], [-4.92, 2.93, 32.11], [-8.39, 4.84, 32.11], [-3.89, 5.87, 31.88], [-6.83, 7.47, 31.86], [-5.52, 6.36, 31.41], [-2.03, 2.38, 32.36], [-3.29, 3.07, 31.32], [-0.69, 1.82, 31.33], [-3.24, 4.73, 30.63], [0.46, 3.06, 30.71], [-2.76, 7.45, 49.25], [-6.2, 9.17, 49.25], [-1.62, 10.5, 48.78], [-4.43, 11.91, 48.79], [-3.37, 10.53, 48.96], [-0.01, 6.39, 48.48], [-1.39, 7.4, 48.07], [1.64, 5.89, 48.07], [-0.93, 9.15, 47.82], [2.76, 7.3, 47.82], [1.58, 5.2, 46.33], [-1.9, 6.95, 46.33], [2.69, 8.11, 46.15], [-0.24, 9.57, 46.16], [1.02, 8.43, 45.7], [-4.4, 8.45, 45.66], [-5.7, 9.57, 45.17], [-2.73, 8.09, 45.17], [-5.19, 11.29, 44.99], [-1.66, 9.53, 44.99], [-2.74, 7.35, 43.5], [-6.29, 9.12, 43.5], [-1.65, 10.27, 43.32], [-4.6, 11.74, 43.32], [-3.3, 10.64, 42.83], [-0.04, 6.3, 42.8], [-1.34, 7.39, 42.31], [1.61, 5.93, 42.31], [-0.86, 9.12, 42.14], [2.7, 7.35, 42.14], [1.61, 5.18, 40.64], [-1.94, 6.95, 40.64], [2.7, 8.1, 40.46], [-0.26, 9.57, 40.46], [1.04, 8.47, 39.98], [-4.39, 8.47, 39.94], [-5.69, 9.57, 39.45], [-2.73, 8.1, 39.46], [-5.2, 11.3, 39.28], [-1.65, 9.53, 39.28], [-2.74, 7.35, 37.78], [-6.29, 9.12, 37.78], [-1.65, 10.27, 37.61], [-4.6, 11.74, 37.61], [-3.3, 10.64, 37.12], [-0.04, 6.3, 37.09], [-1.34, 7.39, 36.6], [1.61, 5.93, 36.6], [-0.86, 9.12, 36.42], [2.7, 7.35, 36.42], [1.62, 5.2, 34.91], [-1.97, 6.95, 34.93], [2.71, 8.1, 34.76], [-0.26, 9.54, 34.75], [1.04, 8.44, 34.27], [-4.43, 8.42, 34.11], [-5.69, 9.58, 33.7], [-2.74, 8.06, 33.71], [-5.15, 11.3, 33.62], [-1.64, 9.47, 33.55], [-2.73, 7.25, 32.04], [2.42, 4.85, 31.97], [-1.62, 10.17, 31.85], [-4.52, 11.78, 31.98], [-3.28, 10.65, 31.46], [0.03, 6.33, 31.31], [-1.34, 7.34, 30.85], [1.73, 6.13, 30.83], [-0.9, 9.07, 30.61], [2.9, 7.48, 30.71]], "relaxed_positions_A": [[-2.18, 6.52, 6.77], [-4.35, 4.34, 6.75], [-4.35, 4.34, 9.65], [-2.18, 6.51, 9.65], [-2.17, 6.52, 12.86], [-4.35, 4.35, 12.86], [-4.35, 4.35, 15.93], [-2.17, 6.52, 15.93], [-2.17, 6.52, 19.0], [-4.35, 4.35, 19.0], [-4.35, 4.35, 22.07], [-2.17, 6.52, 22.07], [-2.09, 6.51, 25.05], [-4.28, 4.36, 25.04], [-4.1, 4.53, 28.44], [-1.96, 6.69, 28.55], [-2.18, 10.86, 6.77], [-4.35, 8.68, 6.75], [-4.35, 8.69, 9.65], [-2.18, 10.86, 9.65], [-2.17, 10.86, 12.86], [-4.35, 8.69, 12.86], [-4.35, 8.69, 15.93], [-2.17, 10.86, 15.93], [-2.17, 10.86, 19.0], [-4.35, 8.69, 19.0], [-4.35, 8.69, 22.07], [-2.17, 10.86, 22.07], [-2.23, 11.0, 25.23], [-4.3, 8.71, 25.34], [-4.36, 8.58, 28.28], [-2.38, 11.26, 28.17], [-6.52, 6.52, 6.77], [-4.35, 13.03, 6.75], [4.34, 8.69, 9.65], [-6.52, 6.51, 9.65], [-6.52, 6.52, 12.86], [0.0, 0.0, 12.86], [0.0, 0.0, 15.93], [-6.52, 6.52, 15.93], [-6.52, 6.52, 19.0], [0.0, 0.0, 19.0], [0.0, 0.0, 22.07], [-6.52, 6.52, 22.07], [-6.48, 6.46, 25.18], [4.3, 8.71, 25.1], [3.64, 7.98, 28.58], [-6.19, 6.36, 28.08], [2.17, 6.52, 6.77], [-0.0, 4.34, 6.75], [-0.0, 4.34, 9.65], [2.17, 6.51, 9.65], [2.17, 6.52, 12.86], [0.0, 4.35, 12.86], [0.0, 4.35, 15.93], [2.17, 6.52, 15.93], [2.17, 6.52, 19.0], [0.0, 4.35, 19.0], [0.0, 4.35, 22.07], [2.17, 6.52, 22.07], [2.1, 6.53, 25.01], [0.0, 4.33, 25.07], [0.09, 3.51, 28.5], [1.65, 5.89, 28.39], [-2.18, 2.17, 6.77], [-0.0, 8.68, 6.75], [-0.0, 8.69, 9.65], [-2.18, 2.17, 9.65], [-2.17, 2.17, 12.86], [0.0, 8.69, 12.86], [0.0, 8.69, 15.93], [-2.17, 2.17, 15.93], [-2.17, 2.17, 19.0], [0.0, 8.69, 19.0], [0.0, 8.69, 22.07], [-2.17, 2.17, 22.07], [-2.17, 2.19, 24.98], [0.03, 8.68, 25.04], [-0.49, 9.21, 28.34], [-2.32, 1.8, 29.42], [-4.93, 3.1, 49.25], [-8.37, 4.82, 49.25], [-3.8, 6.16, 48.79], [-6.61, 7.56, 48.79], [-5.54, 6.18, 48.96], [-2.18, 2.04, 48.49], [-3.56, 3.05, 48.07], [-0.54, 1.54, 48.07], [-3.1, 4.8, 47.82], [0.58, 2.96, 47.82], [-0.59, 0.86, 46.33], [-4.07, 2.6, 46.33], [0.51, 3.76, 46.16], [-2.42, 5.23, 46.16], [-1.16, 4.08, 45.71], [-6.58, 4.11, 45.67], [-7.87, 5.22, 45.17], [-4.91, 3.74, 45.17], [-7.36, 6.94, 45.0], [-3.83, 5.19, 45.0], [-4.91, 3.01, 43.5], [-8.46, 4.77, 43.5], [-3.82, 5.93, 43.32], [-6.78, 7.39, 43.32], [-5.48, 6.3, 42.84], [-2.22, 1.95, 42.8], [-3.52, 3.05, 42.32], [-0.56, 1.58, 42.32], [-3.03, 4.78, 42.14], [0.52, 3.01, 42.14], [-0.57, 0.83, 40.64], [-4.12, 2.6, 40.64], [0.52, 3.75, 40.47], [-2.43, 5.22, 40.47], [-1.13, 4.12, 39.98], [-6.56, 4.12, 39.95], [-7.86, 5.22, 39.46], [-4.91, 3.75, 39.46], [-7.38, 6.95, 39.28], [-3.82, 5.18, 39.28], [-4.91, 3.01, 37.79], [-8.46, 4.77, 37.79], [-3.82, 5.93, 37.61], [-6.78, 7.39, 37.61], [-5.48, 6.3, 37.12], [-2.22, 1.95, 37.09], [-3.52, 3.05, 36.6], [-0.56, 1.58, 36.6], [-3.03, 4.78, 36.43], [0.52, 3.01, 36.43], [-0.55, 0.85, 34.93], [-4.12, 2.58, 34.94], [0.52, 3.78, 34.77], [-2.46, 5.22, 34.75], [-1.14, 4.15, 34.32], [-6.59, 4.1, 34.27], [-7.81, 5.28, 33.8], [-4.94, 3.71, 33.78], [1.32, 2.67, 33.56], [-3.85, 5.13, 33.56], [-4.92, 2.93, 32.11], [-8.39, 4.83, 32.11], [-3.9, 5.87, 31.88], [-6.83, 7.46, 31.85], [-5.53, 6.35, 31.41], [-2.03, 2.36, 32.36], [-3.28, 3.07, 31.32], [-0.69, 1.82, 31.33], [-3.24, 4.73, 30.63], [0.46, 3.04, 30.7], [-2.76, 7.44, 49.25], [-6.2, 9.16, 49.25], [-1.62, 10.5, 48.79], [-4.44, 11.91, 48.79], [-3.37, 10.52, 48.96], [-0.01, 6.38, 48.49], [-1.39, 7.4, 48.07], [1.63, 5.89, 48.07], [-0.93, 9.15, 47.82], [2.76, 7.3, 47.82], [1.58, 5.2, 46.33], [-1.9, 6.95, 46.33], [2.68, 8.1, 46.16], [-0.24, 9.57, 46.16], [1.01, 8.42, 45.71], [-4.4, 8.45, 45.67], [-5.7, 9.57, 45.17], [-2.73, 8.09, 45.17], [-5.19, 11.29, 45.0], [-1.66, 9.53, 45.0], [-2.74, 7.35, 43.5], [-6.29, 9.12, 43.5], [-1.65, 10.27, 43.32], [-4.6, 11.74, 43.32], [-3.31, 10.64, 42.84], [-0.05, 6.3, 42.8], [-1.34, 7.39, 42.32], [1.61, 5.93, 42.32], [-0.86, 9.12, 42.14], [2.69, 7.35, 42.14], [1.61, 5.18, 40.64], [-1.94, 6.95, 40.64], [2.69, 8.1, 40.47], [-0.26, 9.56, 40.47], [1.04, 8.47, 39.98], [-4.39, 8.47, 39.95], [-5.69, 9.56, 39.46], [-2.74, 8.1, 39.46], [-5.21, 11.29, 39.28], [-1.65, 9.52, 39.28], [-2.74, 7.35, 37.79], [-6.29, 9.12, 37.79], [-1.65, 10.27, 37.61], [-4.6, 11.74, 37.61], [-3.31, 10.64, 37.12], [-0.05, 6.3, 37.09], [-1.34, 7.39, 36.6], [1.61, 5.93, 36.6], [-0.86, 9.12, 36.43], [2.69, 7.35, 36.43], [1.62, 5.2, 34.91], [-1.97, 6.95, 34.93], [2.71, 8.1, 34.76], [-0.26, 9.54, 34.75], [1.04, 8.43, 34.28], [-4.44, 8.4, 34.11], [-5.69, 9.58, 33.69], [-2.75, 8.06, 33.71], [-5.15, 11.3, 33.61], [-1.64, 9.47, 33.55], [-2.74, 7.25, 32.04], [2.41, 4.85, 31.97], [-1.61, 10.16, 31.85], [-4.52, 11.78, 31.97], [-3.28, 10.62, 31.47], [0.03, 6.33, 31.32], [-1.35, 7.34, 30.85], [1.72, 6.14, 30.83], [-0.91, 9.06, 30.61], [2.9, 7.49, 30.71]], "largest_force_eV_per_A": 0.061}, "notes_on_the_results": {"warnings": ["Spin–orbit coupling may close or invert PbSe's gap, so its edges may be out by a few tenths of an eV.", "The joined cell has rearranged, moving an atom of Se in PbSe by 1.3 Å, and another search could end elsewhere.", "The comparison with measurements had no search of the whole zone, and took every spin–orbit shift from r²SCAN, so it doesn't test how the edges of PbSe are found here."]}, "run_times": ["structure search with the learned potential PET-MAD and D3 (220 atoms): 456 s on 16 vCPUs (Intel Xeon).", "r²SCAN+rVV10 potentials and edges of a bulk crystal in our DFT code, 2 runs (2 to 10 atoms): 4 to 5 s each on 16 vCPUs (AMD EPYC).", "HSE06 band edges of a bulk crystal in our DFT code, 2 runs (2 to 10 atoms): 6 to 33 s each on 16 vCPUs (AMD EPYC).", "r²SCAN+rVV10 relaxation of a slab in our DFT code, 5 runs (80 to 220 atoms): 51 to 978 s each on 16 vCPUs (AMD EPYC, Intel Xeon).", "r²SCAN+rVV10 single point of a slab in our DFT code, 5 runs (80 to 220 atoms): 36 to 286 s each on 16 vCPUs (AMD EPYC, Intel Xeon).", "HSE06 band edges of PbSe, at listed points and over the zone, in our DFT code (2 atoms): 9 s on 16 vCPUs (Intel Xeon).", "HSE06 band edges of PbSe over the zone, without and with spin–orbit coupling, each started from r²SCAN, in our DFT code (2 atoms): 41 s on 16 vCPUs (Intel Xeon).", "HSE06 band edges of Ge₂ON₂, at listed points and over the zone, in our DFT code (10 atoms): 13 s on 16 vCPUs (AMD EPYC)."]}